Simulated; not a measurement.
{"property": "wetting of a surface by a metal: the energies of its first pseudomorphic layers", "metal": "Os", "substrate": "W(100)", "series": ["Whole layers on W(100), by the metal", "Whole layers of Os, by the substrate"], "slab": "The slab was cut from the bulk crystal, and its lowest 2 atoms are held. Its cell has 10 atoms.", "method": "Plane-wave PAW DFT, with a dipole correction, a 15×15 k-mesh and 0.15 eV of Gaussian smearing, from which the energies are extrapolated to none. r²SCAN+rVV10 (cutoff 570 eV) chose the structures. PBEsol (420 eV), rev-vdW-DF2 (420 eV) and RPBE (420 eV) relaxed those again wherever they give a value, with no wider search. Each of these has its own lattice constant. In the DFT code each final energy had a search for lower electronic states with collinear spins, which doesn't try every magnetic order. There is no spin–orbit, zero-point or thermal term, and no vibrations were calculated. The free atom is in each method's lowest state, which needn't be the real atom's.", "search": "Each layer has one atom in the face's smallest cell. It was relaxed from each deep hollow of the best stack so far. Each method then relaxed the best again from a shifted start with no symmetry, while the other places may be saddles. The buried layer began as the first, with its atom and the substrate's top one swapped. The face's smallest cell allows nothing with a longer period, such as a slightly denser or looser layer, a dislocation, a ripple, or an alloy or antiferromagnetic order within a layer, any of which could lie lower. The clean face is unreconstructed too, which favours wetting where the real one reconstructs.", "definitions": "A layer's energy is the best stack's with it less the best without it, for each atom, over the unstrained bulk metal. If the first is negative, a whole layer is lower than large islands on this bare surface, so the metal wets it in equilibrium. If it's positive, this pseudomorphic layer alone doesn't wet.", "known_errors": "This method missed our own mark against measurements. In r²SCAN+rVV10 the first layer's sign gave the observed growth in 29 of 35 pairs, and wrongly said 'wets' in 1 and 'does not wet' in 5, while guessing that metals alone are wetted gets 29. Most of the latter misses are cobalt's. Real growth needn't be in equilibrium, and no nitride or carbide was among those pairs. On twelve of their own faces, metals' layers, which should be zero, were within 0.04 eV of it (about 1% of their cohesive energies). The smallest cell can hold a layer that isn't stable. Growing a stack layer by layer can miss a lower one. ", "doubts": ["Some of these results are doubtful; see the notes after them."], "layers'_energies_over_the_bulk_metal_eV": {"layer 1": {"r²SCAN+rVV10": -0.55, "PBEsol": -0.4, "rev-vdW-DF2": -0.44, "RPBE": -0.51}, "layer 2": {"r²SCAN+rVV10": 1.27, "PBEsol": 1.22, "rev-vdW-DF2": 1.19, "RPBE": 1.14}, "layer 3": {"r²SCAN+rVV10": 0.78, "PBEsol": 0.81, "rev-vdW-DF2": 0.76, "RPBE": 0.73}}, "agreement_on_the_sign": {"layer 1": "all 4 methods agree", "layer 2": "all 4 methods agree", "layer 3": "all 4 methods agree"}, "first_layer's_change_of_the_surface_energy_J_per_m2": {"r²SCAN+rVV10": -0.88, "PBEsol": -0.65, "rev-vdW-DF2": -0.7, "RPBE": -0.81}, "first_layer's_binding_against_free_atoms_eV": {"r²SCAN+rVV10": 9.11, "PBEsol": 9.86, "rev-vdW-DF2": 9.15, "RPBE": 8.11}, "first_layer_buried_under_the_substrate's_top_layer_over_lying_on_it_eV": {"r²SCAN+rVV10": 0.98, "PBEsol": 0.86, "rev-vdW-DF2": 0.87, "RPBE": 0.91}, "free_atom's_unpaired_electrons": {"r²SCAN+rVV10": 4.0, "PBEsol": 4.0, "rev-vdW-DF2": 4.0, "RPBE": 4.0}, "bulk_metal_cohesive_energy_eV": {"r²SCAN+rVV10": 8.56, "PBEsol": 9.46, "rev-vdW-DF2": 8.71, "RPBE": 7.59}, "in_r²SCAN+rVV10": {"surface_cell_ang": [[3.162, 0.0], [0.0, 3.162]], "bulk_metal": "hcp, with a = 2.731 Å and c = 4.309 Å", "principal_strains_of_the_layers_percent": {"against bcc (100) at the same volume per atom": [4.3, 4.3]}, "clean_slab": {"work_function_eV": 4.2}, "with 1 layer": {"neighbours_beneath_from_the_first_layer_up": ["4 W at 2.56 Å and 1 W at 2.91 Å, and straight above W at a depth of 2.91 Å"], "bader_charges_from_the_first_layer_up_e": [-0.78], "Hirshfeld_moments_from_the_first_layer_up_muB": [-0.02], "top_layer's_d_band_centre_within_-10_to_8_eV_of_the_Fermi_level_eV": -1.66, "work_function_eV": 4.64, "atoms_ang": ["W 0.000 0.000 2.000", "W 1.581 1.581 3.581", "W 0.000 0.000 5.149", "W 1.581 1.581 6.737", "W 0.000 0.000 8.302", "W 1.581 1.581 9.898", "W 0.000 0.000 11.456", "W 1.581 1.581 13.071", "W 0.000 0.000 14.610", "W 1.581 1.581 16.262", "Os 3.162 3.162 17.515"]}, "with 2 layers": {"neighbours_beneath_from_the_first_layer_up": ["4 W at 2.73 Å and 1 W at 3.14 Å, and straight above W at a depth of 3.14 Å", "4 Os at 2.49 Å and 1 W at 2.68 Å, and straight above W at a depth of 2.68 Å"], "bader_charges_from_the_first_layer_up_e": [-0.31, -0.2], "Hirshfeld_moments_from_the_first_layer_up_muB": [0.01, 0.01], "top_layer's_d_band_centre_within_-10_to_8_eV_of_the_Fermi_level_eV": -1.95, "work_function_eV": 4.64, "atoms_ang": ["W 0.000 0.000 2.000", "W 1.581 1.581 3.581", "W 0.000 0.000 5.154", "W 1.581 1.581 6.735", "W 0.000 0.000 8.310", "W 1.581 1.581 9.894", "W 0.000 0.000 11.470", "W 1.581 1.581 13.046", "W 0.000 0.000 14.640", "W 1.581 1.581 16.204", "Os 3.162 3.162 17.775", "Os 4.742 4.742 18.881"]}, "with 3 layers": {"neighbours_beneath_from_the_first_layer_up": ["4 W at 2.66 Å and 1 W at 3.03 Å, and straight above W at a depth of 3.03 Å", "4 Os at 2.78 Å and 1 W at 3.09 Å, and straight above W at a depth of 3.09 Å", "4 Os at 2.49 Å and 1 Os at 2.75 Å, and straight above Os at a depth of 2.75 Å"], "bader_charges_from_the_first_layer_up_e": [-0.55, 0.0, -0.08], "Hirshfeld_moments_from_the_first_layer_up_muB": [0.17, 0.44, 0.19], "top_layer's_d_band_centre_within_-10_to_8_eV_of_the_Fermi_level_eV": -1.95, "work_function_eV": 4.47, "atoms_ang": ["W 0.000 0.000 2.000", "W 1.581 1.581 3.581", "W 0.000 0.000 5.151", "W 1.581 1.581 6.738", "W 0.000 0.000 8.307", "W 1.581 1.581 9.898", "W 0.000 0.000 11.464", "W 1.581 1.581 13.060", "W 0.000 0.000 14.624", "W 1.581 1.581 16.219", "Os 3.162 3.162 17.657", "Os 4.742 4.742 19.306", "Os 6.323 6.323 20.412"]}, "with the buried layer": {"top_atoms_ang": ["W 1.581 1.581 13.077", "W 0.000 0.000 14.580", "Os 1.581 1.581 16.264", "W 3.162 3.162 17.486"]}}, "notes_on_the_results": {"doubts": ["The clean slab is magnetic in r²SCAN+rVV10, which may be an artefact, and the energies there include whatever of that magnetism the metal quenches."]}, "run_times": ["r²SCAN+rVV10 relaxation of a bulk metal in the DFT code, 2 runs (1 to 2 atoms): 9 to 18 s each on 8 vCPUs (AMD EPYC).", "r²SCAN+rVV10 relaxation of a clean slab (10 atoms): 188 s on 16 vCPUs (AMD EPYC).", "r²SCAN+rVV10 relaxation of whole layers, with the search for lower states, in the DFT code, 4 runs (11 to 13 atoms): 339 to 864 s each on 8 vCPUs (AMD EPYC).", "r²SCAN+rVV10 relaxation of whole layers from a shifted start, with no symmetry, in the DFT code, 8 runs (11 to 13 atoms): 279 to 1,493 s each on 8 vCPUs (AMD EPYC, Intel Xeon).", "PBEsol relaxation of a bulk metal in the DFT code, 2 runs (1 to 2 atoms): 8 to 9 s each on 8 vCPUs (AMD EPYC).", "PBEsol relaxation of a clean slab (10 atoms): 10 s on 16 vCPUs (AMD EPYC).", "PBEsol relaxation of whole layers, with the search for lower states, in the DFT code, 4 runs (11 to 13 atoms): 93 to 149 s each on 8 vCPUs (AMD EPYC).", "PBEsol relaxation of whole layers from a shifted start, with no symmetry, in the DFT code, 4 runs (11 to 13 atoms): 59 to 130 s each on 8 vCPUs (AMD EPYC).", "rev-vdW-DF2 relaxation of a bulk metal in the DFT code, 2 runs (1 to 2 atoms): 12 to 17 s each on 8 vCPUs (AMD EPYC).", "rev-vdW-DF2 relaxation of a clean slab (10 atoms): 11 s on 16 vCPUs (AMD EPYC).", "rev-vdW-DF2 relaxation of whole layers, with the search for lower states, in the DFT code, 4 runs (11 to 13 atoms): 99 to 134 s each on 8 vCPUs (AMD EPYC).", "rev-vdW-DF2 relaxation of whole layers from a shifted start, with no symmetry, in the DFT code, 4 runs (11 to 13 atoms): 80 to 147 s each on 8 vCPUs (AMD EPYC, Intel Xeon).", "RPBE relaxation of a bulk metal in the DFT code, 2 runs (1 to 2 atoms): 7 to 9 s each on 8 vCPUs (AMD EPYC).", "RPBE relaxation of a clean slab (10 atoms): 12 s on 16 vCPUs (AMD EPYC).", "RPBE relaxation of whole layers, with the search for lower states, in the DFT code, 4 runs (11 to 13 atoms): 154 to 171 s each on 8 vCPUs (AMD EPYC).", "RPBE relaxation of whole layers from a shifted start, with no symmetry, in the DFT code, 4 runs (11 to 13 atoms): 55 to 108 s each on 8 vCPUs (AMD EPYC).", "r²SCAN+rVV10 single point of a clean slab, with the search for lower states, in the DFT code (10 atoms): 299 s on 16 vCPUs (AMD EPYC).", "r²SCAN+rVV10 states of a free atom in the DFT code (1 atoms): 363 s on 8 vCPUs (AMD EPYC).", "PBEsol single point of a clean slab, with the search for lower states, in the DFT code (10 atoms): 49 s on 16 vCPUs (AMD EPYC).", "PBEsol states of a free atom in the DFT code (1 atoms): 23 s on 8 vCPUs (AMD EPYC).", "rev-vdW-DF2 single point of a clean slab, with the search for lower states, in the DFT code (10 atoms): 43 s on 16 vCPUs (AMD EPYC).", "rev-vdW-DF2 states of a free atom in the DFT code (1 atoms): 43 s on 8 vCPUs (AMD EPYC).", "RPBE single point of a clean slab, with the search for lower states, in the DFT code (10 atoms): 49 s on 16 vCPUs (AMD EPYC).", "RPBE states of a free atom in the DFT code (1 atoms): 55 s on 8 vCPUs (AMD EPYC)."]}